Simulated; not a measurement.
{"formula": "Y3GeTe2", "space_group": "C2/m", "property": "plasma frequency and Fermi velocity", "method": {"name": "r²SCAN+rVV10", "program": "The DFT code and BoltzTraP2 26.3.1", "known_error": "In our tests on 28 metals, its plasma frequencies missed the measured ones by 13% in the median and were mostly too high, most of all in the magnets Fe and FeSn, at 1.7 and 2.6 times the measured."}, "notes": ["BoltzTraP2 interpolated the bands from 553 irreducible k-points. The sums over the Fermi surface are at 300 K, without spin–orbit coupling. The plasma frequency is Drude's, unscreened. All electrons are taken to have one mean free path λ, which isn't calculated. Correlations that make electrons heavier are left out."], "caution": "The crystal's structure or ground state is in some doubt; see the notes after the results.", "values": {"plasma_frequency_eV": 3.58, "rms_fermi_velocity_1e5_m_per_s": 6.46, "resistivity_times_mean_free_path_1e-16_ohm_m2": 25.5, "lowest_plasma_frequency_eV": 3.18, "highest_plasma_frequency_eV": 3.83, "resistivity_times_mean_free_path_along_best_axis_1e-16_ohm_m2": 22.8, "resistivity_times_mean_free_path_along_worst_axis_1e-16_ohm_m2": 30.9}, "structure": {"cell": {"a": 7.407, "b": 12.821, "c": 7.472, "beta": 109.29}, "sites": [["Y", "4i", 0.2793, 0, 0.7772], ["Y", "8j", 0.247, 0.3234, 0.7724], ["Ge", "4g", 0, 0.3322, 0], ["Te", "2a", 0, 0, 0], ["Te", "2d", 0, 0.5, 0.5], ["Te", "4h", 0, 0.16, 0.5]], "relaxed_in": "r²SCAN+rVV10", "starting_structure": "a guess, made by putting other elements into another crystal's structure, and relaxing or resizing it with learned potentials"}, "ground_state": {"method": "r²SCAN+rVV10", "program": "dft", "energy_above_hull_meV_per_atom": 0, "magnetic_order": "none"}, "notes_on_the_results": {"notes": ["The plasma frequency is 3.83 eV along b, 3.69 at 9° from a and 3.18 at 9° from the normal to the ab plane, with a root mean square of 3.58. On their own k-mesh, these sums have 0.33 states per eV and atom at the Fermi level.", "The resistivity times λ is 22.8 × 10⁻¹⁶ Ω m² along b, 24.2 at 11° from a and 30.9 at 11° from the normal to the ab plane, with a harmonic mean of 25.5.", "The remaining notes are on the crystal's structure and ground state.", "Learned potentials relaxed some other structures of this formula and put them higher, and DFT didn't calculate them, so one may still be lower."]}, "run_times": {"this_property": ["r²SCAN+rVV10 single point with band energies, 5 runs (12 atoms, 135 k-points): from 17 s (bands at 77 k-points) to 42 s (bands at 553 k-points) on 16 vCPUs (AMD EPYC), summing to 2.2 min.", "BoltzTraP2, band interpolation and Boltzmann transport, 3 runs (12 atoms, 4 bands): from 4 s (77 irreducible k-points) to 4 s (553 irreducible k-points) on 4 vCPUs (Intel Xeon), summing to 12 s.", "Together these used 37 vCPU-minutes."]}}